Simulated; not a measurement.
{"material": "amorphous Al₆₆Si₂₅Sc₉ oxide", "family": "silicate, aluminate and oxynitride glasses", "design": {"Al": 66, "Mg": 0, "Sr": 0, "La": 0, "Y": 0, "Sc": 9, "Ta": 0, "Ti": 0, "nitrogen": 0}, "nominal_atomic_percent": {"Al": 25.14, "Si": 9.52, "Sc": 3.43, "O": 61.91}, "method": "One small cell of this glass, which a learned potential quenched from the melt. r²SCAN in the DFT code relaxed the atoms without spin, in a cell whose volume the potential had set, and HSE06 was run on the result. A gap lies between a cell's highest filled and lowest empty levels at Γ, so tail and defect states count. The formation energy is from the elements' crystals and O₂ and N₂ molecules, with no correction. The quench is many orders of magnitude faster than any real melt's, and the glass has no hydrogen or pores, so a deposited film may be denser or lighter. This composition may crystallise or unmix when it is really melted.", "check_against_measurements": "None of these values has been checked against measurements.", "atoms_in_the_cell": {"Al": 20, "O": 49, "Sc": 2, "Si": 8}, "shows_crystalline_order": false, "formation_energy_ev_per_atom": -3.103, "r2scan_gap_ev": 4.182, "hse06_gap_ev": 5.456, "relaxation": {"converged": true, "steps": 7, "energy_change_ev": -0.051, "largest_force_left_ev_per_angstrom": 0.048}, "structure_from_the_learned_potential": {"cubic_cell_side_angstrom": 9.929, "positions_angstrom": {"Al": [[4.683, 6.627, 1.371], [6.747, 8.476, 0.208], [6.524, 1.612, 2.426], [4.492, 7.342, 8.336], [5.513, 0.471, 4.562], [7.119, 6.105, 8.504], [3.695, 8.826, 5.57], [9.267, 4.452, 3.706], [6.796, 8.518, 6.743], [9.605, 9.477, 5.924], [9.429, 6.5, 6.335], [5.638, 6.208, 4.718], [5.697, 4.113, 7.565], [4.343, 9.515, 2.032], [7.627, 8.483, 3.734], [0.083, 7.467, 3.466], [2.14, 7.489, 0.859], [6.672, 3.295, 5.15], [1.701, 8.163, 7.844], [8.892, 6.372, 1.263]], "O": [[8.763, 2.041, 9.158], [4.118, 9.6, 3.803], [1.983, 2.396, 7.377], [3.726, 7.277, 9.886], [5.991, 8.384, 8.463], [1.975, 4.3, 9.141], [6.62, 2.64, 6.797], [4.29, 3.337, 8.174], [8.499, 4.861, 2.168], [8.158, 1.816, 1.67], [3.305, 7.897, 7.173], [5.383, 5.577, 3.064], [8.039, 9.814, 6.712], [7.502, 6.845, 0.132], [1.688, 7.677, 4.221], [8.342, 3.462, 4.797], [0.493, 0.775, 0.923], [1.586, 9.573, 8.799], [7.146, 4.35, 8.703], [7.901, 6.964, 7.166], [3.614, 3.508, 2.68], [6.872, 0.076, 3.492], [6.749, 7.576, 4.988], [2.694, 9.333, 1.212], [4.791, 5.021, 0.747], [1.36, 6.912, 9.118], [9.255, 8.863, 4.355], [2.396, 2.465, 4.796], [0.391, 8.05, 6.69], [4.125, 7.162, 4.822], [0.297, 5.315, 7.314], [5.416, 5.935, 7.919], [5.352, 9.478, 6.058], [2.469, 0.101, 5.972], [9.497, 5.172, 9.871], [3.166, 6.828, 2.308], [0.619, 7.096, 1.723], [5.81, 2.152, 4.15], [2.72, 1.834, 9.81], [9.508, 6.052, 4.597], [6.266, 3.317, 1.878], [0.87, 3.791, 3.148], [2.672, 5.128, 4.426], [8.323, 7.484, 2.548], [5.824, 4.752, 5.678], [5.543, 8.173, 1.533], [0.2, 1.237, 6.022], [5.306, 0.857, 1.449], [8.069, 9.558, 0.184]], "Sc": [[8.401, 1.899, 7.167], [7.96, 3.692, 0.562]], "Si": [[2.852, 6.642, 3.919], [8.879, 0.965, 0.487], [4.974, 4.225, 2.124], [0.801, 5.357, 8.837], [2.818, 2.989, 8.638], [1.837, 1.566, 6.018], [2.352, 3.677, 3.719], [1.904, 0.481, 0.187]]}}, "structure_relaxed_by_dft": {"cubic_cell_side_angstrom": 9.929, "positions_angstrom": {"Al": [[4.688, 6.616, 1.386], [6.73, 8.477, 0.211], [6.52, 1.617, 2.417], [4.493, 7.332, 8.335], [5.522, 0.469, 4.557], [7.144, 6.098, 8.5], [3.697, 8.834, 5.563], [9.281, 4.438, 3.712], [6.798, 8.525, 6.757], [9.615, 9.488, 5.905], [9.435, 6.501, 6.316], [5.641, 6.195, 4.714], [5.696, 4.102, 7.576], [4.338, 9.533, 2.039], [7.616, 8.477, 3.723], [0.084, 7.478, 3.458], [2.15, 7.476, 0.857], [6.669, 3.283, 5.157], [1.701, 8.183, 7.835], [8.89, 6.374, 1.253]], "O": [[8.765, 2.021, 9.142], [4.117, 9.611, 3.812], [1.967, 2.378, 7.409], [3.729, 7.261, 9.884], [5.984, 8.387, 8.465], [1.966, 4.307, 9.138], [6.635, 2.625, 6.804], [4.281, 3.326, 8.18], [8.51, 4.858, 2.165], [8.153, 1.835, 1.644], [3.309, 7.897, 7.171], [5.389, 5.576, 3.052], [8.047, 9.827, 6.704], [7.477, 6.84, 0.139], [1.692, 7.68, 4.218], [8.338, 3.46, 4.804], [0.481, 0.757, 0.918], [1.598, 9.598, 8.784], [7.151, 4.343, 8.704], [7.913, 6.973, 7.165], [3.624, 3.49, 2.703], [6.872, 0.073, 3.482], [6.748, 7.567, 4.985], [2.698, 9.336, 1.198], [4.734, 5.007, 0.751], [1.364, 6.916, 9.103], [9.246, 8.86, 4.348], [2.433, 2.478, 4.838], [0.389, 8.059, 6.683], [4.129, 7.163, 4.821], [0.289, 5.303, 7.295], [5.436, 5.937, 7.916], [5.357, 9.482, 6.055], [2.461, 0.095, 5.978], [9.481, 5.198, 9.848], [3.166, 6.832, 2.314], [0.624, 7.099, 1.721], [5.814, 2.149, 4.145], [2.715, 1.856, 9.843], [9.515, 6.052, 4.58], [6.268, 3.324, 1.874], [0.882, 3.767, 3.174], [2.674, 5.131, 4.427], [8.328, 7.48, 2.544], [5.825, 4.739, 5.685], [5.529, 8.18, 1.54], [0.203, 1.248, 6.011], [5.291, 0.876, 1.451], [8.061, 9.549, 0.205]], "Sc": [[8.406, 1.909, 7.161], [7.958, 3.69, 0.571]], "Si": [[2.853, 6.644, 3.925], [8.869, 0.958, 0.478], [4.962, 4.22, 2.122], [0.791, 5.365, 8.82], [2.81, 2.992, 8.654], [1.837, 1.567, 6.033], [2.366, 3.675, 3.742], [1.905, 0.488, 0.19]]}}, "run_times": ["a learned potential's quench at 7 K/ps in LAMMPS, 4 melts to a run, 4 runs (399 atoms): 3,698 to 4,559 s each on 4 vCPUs (AMD EPYC).", "a learned potential's quench of 6 small cells in LAMMPS (79 atoms): 284 s on 4 vCPUs (AMD EPYC).", "r²SCAN relaxation, 6 runs (79 to 81 atoms): 20 to 31 s each on 16 vCPUs (AMD EPYC).", "r²SCAN single point, 6 runs (79 to 81 atoms): 6 to 9 s each on 16 vCPUs (AMD EPYC, Intel Xeon).", "HSE06 single point, 6 runs (79 to 81 atoms): 11 to 20 s each on 16 vCPUs (AMD EPYC)."]}